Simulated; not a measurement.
{"subject": "a clean grain boundary", "material": "TiN (rock salt)", "boundary": "Σ9 (114)[1-10] symmetric tilt boundary", "method": "Plane-wave PAW DFT in our DFT code, at 0 K, without vibrations or spin–orbit coupling. The cell is a periodic bicrystal of 96 atoms, with two equivalent boundaries about 13 Å apart. r²SCAN relaxed its atoms (to 0.01 eV/Å, from a shaken start in place of the program's test for saddles) and its third vector, with the other two held at r²SCAN's bulk lattice. The boundary's energy is the bicrystal's excess over the perfect crystal, on the same k-points in the plane. The work of separation is the energy to part one boundary into two faces in 2 times its repeat, so it has no plastic work and no larger reconstruction. The faces are as the cut leaves them, and may keep part of the boundary. They may also be rough, or rebuild within that repeat as they relax. r²SCAN relaxed the faces on a coarser mesh, and their energy is on one as fine as the bicrystal's. The values in PBEsol and RPBE are single points on r²SCAN's structures, scaled evenly to each method's own bulk volume. The bicrystal's mesh has 96 k-points, a Gaussian smearing of 0.15 eV is extrapolated to none, and the smooth cutoff's middle is 510 eV in r²SCAN, 480 eV in PBEsol and 480 eV in RPBE. The search for lower electronic states was on for these energies.", "search": "Potentials only proposed the structures. 621 trials, many with annealing, varied the grains' slide and the boundary's number of atoms, in repeats of up to 2 coincidence cells, at the crystal's own composition. Most ran on the learned potential NEP89, and the learned potential PET-MAD ranked the best. The first two searches, which were independent, ended on the same energy. r²SCAN relaxed 4 candidates, and this is the lowest that ended soundly, or the simplest within 0.003 J/m² plus 0.7% of it. The cut is the weaker in r²SCAN of the two weakest that the potential found in 647 trials, in the boundary's own repeat and a larger one. It tried flat and wavy cuts, and others from annealing which side each atom goes to, on a fitted count of broken bonds.", "lab_check": "Our energies of conducting compounds' boundaries have no lab check, as we found no usable measurement.", "our_tests": "These are of samples from all our crystals. Of 62 boundaries searched again, about three times as long and from other seeds, 4 fell by 3 to 5% in energy and no other by over 1%. In 30, grains 1.7 times as thick changed the energy by 1.3% on average (at most 6.5%), and the excess volume by 0.03 Å (10% of its mean). Relaxing 13 again, with no symmetry and the program's own tolerances and test for saddles, left 12 within 0.5%, while one grain of the other transformed. On six, VASP's r²SCAN was within 3% of our DFT code's in the work of separation, and in the energy within 4%, or 0.003 J/m² for a twin of 0.02.", "doubts": ["Its work of separation is an upper bound, as a larger repeat or a further search may find a weaker cut."], "geometry": {"relation": "The upper grain is the lower one turned by 180° about the boundary's normal.", "disorientation_deg": 38.9, "lower_grain's_directions": {"x": "[1-10]", "y": "[22-1]"}, "r²SCAN_lattice_constants_A": [4.232, 4.232, 4.232], "in_series": ["symmetric tilt about [1-10], at 38.9° (the tilt angle, which is 0° on (001))", "the misorientation of the (114) twin, on other planes through [1-10], at 0° (the plane's inclination to (114))"]}, "boundary_energy_J_m2": {"r²SCAN": 2.567, "PBEsol": 2.729, "RPBE": 2.025}, "work_of_separation_J_m2": {"r²SCAN": 1.87, "PBEsol": 1.87, "RPBE": 1.32}, "agreement": "The methods agree on the sign of the boundary's energy, and span 27% of r²SCAN's value. The methods agree on the sign of the work of separation, and span 29% of r²SCAN's value.", "r²SCAN_plain_faces": {"about": "r²SCAN relaxed the perfect crystal's slab, 14 Å thick or more and in its smallest repeat, at the flat cut on this plane that the potential found weakest. Where the grains' planes differ, it's the mean of their two slabs. They weren't rebuilt, and here lie well above the faces that the boundary's own cut leaves. The work to those faces is the work of that cleaving less the boundary's energy.", "work_of_cleaving_the_perfect_crystal_J_m2": 4.74, "work_of_separation_to_those_faces_J_m2": 2.18}, "r²SCAN_form": {"about": "A bond joins unlike atoms within 2.64 Å, so any between like atoms go uncounted. An atom is disturbed if its nearest shells, of twelve or more atoms, lie, as a root mean square, over a tenth of the shortest bond from their places in either grain. A hole's radius is the distance from its middle to the nearest nucleus. Counts are for one boundary.", "excess_volume_A3_per_A2": 1.12, "repeat_in_coincidence_cells": 1, "repeat's_area_A2": 38.0, "the_boundary's_plane_is": "a glide plane", "disturbed_atoms_per_nm2": 52.6, "net_bonds_missing_per_nm2": 21.1, "bonds_cut_in_separation_per_nm2": 15.8, "shortest_distances_A": {"bicrystal": {"N–N": 2.84, "N–Ti": 1.87, "Ti–Ti": 2.85}, "bulk": {"N–N": 2.99, "N–Ti": 2.12, "Ti–Ti": 2.99}}, "roomiest_hole's_radius_A": {"bicrystal": 2.43, "bulk": 1.83}}, "r²SCAN_sites": {"about": "The 11 most disturbed of the boundary's unlike sites, and then the bulk's.", "columns": ["element", "height_over_the_boundary_A", "in_each_repeat", "bonds", "shortest_bond_A", "mean_bond_A", "voronoi_volume_A3", "bader_charge_e"], "rows": [["Ti", 0.91, 2, 4, 1.87, 1.99, 12.7, 1.62], ["N", 0.96, 2, 4, 1.87, 1.99, 12.9, -1.6], ["Ti", 1.95, 2, 5, 1.98, 2.08, 12.1, 1.83], ["N", 1.23, 2, 6, 2.01, 2.2, 11.3, -1.8], ["Ti", 1.4, 2, 6, 2.03, 2.16, 10.2, 1.89], ["N", 1.74, 2, 5, 2.07, 2.11, 13.6, -1.78], ["Ti", 2.34, 2, 5, 2.02, 2.09, 12.2, 1.67], ["N", 2.33, 2, 5, 2.06, 2.08, 12.3, -1.72], ["Ti", 2.73, 2, 6, 1.96, 2.1, 9.3, 1.93], ["N", 2.79, 2, 6, 2.08, 2.11, 9.5, -1.92], ["Ti", 3.32, 2, 6, 2.1, 2.14, 9.7, 1.76], ["Ti", "bulk", null, 6, 2.12, 2.12, 9.5, 1.83], ["N", "bulk", null, 6, 2.12, 2.12, 9.5, -1.83]]}, "r²SCAN_other_forms": [{"repeat_in_coincidence_cells": 1, "boundary_energy_J_m2": 2.678, "excess_volume_A3_per_A2": 0.77}, {"repeat_in_coincidence_cells": 2, "boundary_energy_J_m2": 2.77, "excess_volume_A3_per_A2": 0.75}], "r²SCAN_structure": {"about": "The relaxed bicrystal, in Cartesian Å. One boundary lies at z = 13.09, and the other at about 0.", "cell": [[2.993, 0.0, 0.0], [0.0, 12.697, 0.0], [0.0, 0.0, 26.18]], "atoms": ["Ti 2.24 3.01 0.91", "N 2.24 9.25 0.96", "N 0.75 4.32 1.23", "Ti 0.75 10.61 1.40", "N 2.24 12.03 1.74", "Ti 2.24 5.67 1.95", "N 0.75 7.03 2.33", "Ti 0.75 0.64 2.34", "Ti 2.24 8.40 2.73", "N 2.24 2.11 2.79", "N 0.75 9.87 3.28", "Ti 0.75 3.49 3.32", "N 2.24 4.95 3.80", "Ti 2.24 11.28 3.81", "N 0.75 0.01 4.26", "Ti 0.75 6.36 4.36", "Ti 2.24 1.43 4.77", "N 2.24 7.76 4.82", "Ti 0.75 9.18 5.27", "N 0.75 2.82 5.32", "Ti 2.24 4.24 5.77", "N 2.24 10.57 5.81", "Ti 0.75 11.99 6.26", "N 0.75 5.64 6.33", "N 2.24 0.71 6.76", "Ti 2.24 7.05 6.83", "N 0.75 8.47 7.28", "Ti 0.75 2.10 7.32", "N 2.24 3.53 7.77", "Ti 2.24 9.87 7.82", "N 0.75 11.29 8.27", "Ti 0.75 4.92 8.32", "Ti 2.24 12.68 8.73", "N 2.24 6.33 8.83", "Ti 0.75 7.77 9.28", "N 0.75 1.40 9.29", "Ti 2.24 2.86 9.77", "N 2.24 9.18 9.81", "N 0.75 4.24 10.30", "Ti 0.75 10.64 10.36", "Ti 2.24 5.71 10.75", "N 2.24 12.01 10.76", "Ti 0.75 0.68 11.14", "N 0.75 7.02 11.35", "Ti 2.24 8.44 11.69", "N 2.24 2.03 11.86", "N 0.75 9.80 12.13", "Ti 0.75 3.33 12.18", "Ti 0.75 9.68 14.00", "N 0.75 3.45 14.05", "N 2.24 8.38 14.32", "Ti 2.24 2.09 14.49", "N 0.75 0.67 14.83", "Ti 0.75 7.03 15.05", "N 2.24 5.67 15.42", "Ti 2.24 12.06 15.43", "Ti 0.75 4.29 15.82", "N 0.75 10.58 15.88", "N 2.24 2.83 16.37", "Ti 2.24 9.20 16.41", "N 0.75 7.75 16.89", "Ti 0.75 1.42 16.90", "N 2.24 12.68 17.35", "Ti 2.24 6.34 17.45", "Ti 0.75 11.27 17.86", "N 0.75 4.94 17.91", "Ti 2.24 3.52 18.36", "N 2.24 9.88 18.41", "Ti 0.75 8.45 18.86", "N 0.75 2.12 18.90", "Ti 2.24 0.70 19.35", "N 2.24 7.06 19.42", "N 0.75 11.99 19.85", "Ti 0.75 5.64 19.92", "N 2.24 4.22 20.37", "Ti 2.24 10.59 20.41", "N 0.75 9.17 20.86", "Ti 0.75 2.83 20.91", "N 2.24 1.41 21.36", "Ti 2.24 7.78 21.41", "Ti 0.75 0.01 21.82", "N 0.75 6.36 21.92", "Ti 2.24 4.93 22.37", "N 2.24 11.30 22.38", "Ti 0.75 9.84 22.86", "N 0.75 3.52 22.90", "N 2.24 8.46 23.39", "Ti 2.24 2.06 23.45", "Ti 0.75 6.99 23.84", "N 0.75 0.68 23.85", "Ti 2.24 12.01 24.23", "N 2.24 5.68 24.44", "Ti 0.75 4.26 24.78", "N 0.75 10.67 24.95", "N 2.24 2.90 25.23", "Ti 2.24 9.36 25.27"]}, "run_times": ["search for the boundary's low forms, on the learned potential NEP89 (in LAMMPS) and the learned potential PET-MAD, 2 runs: 425 to 689 s each on 16 vCPUs (AMD EPYC, Intel Xeon).", "r²SCAN relaxation of the bulk, in our DFT code (2 atoms): 16 s on 16 vCPUs (AMD EPYC).", "r²SCAN relaxation of one form of the boundary, with single points of it and of the perfect crystal, in our DFT code, 3 runs (92 to 96 atoms): 273 to 413 s each on 16 vCPUs (AMD EPYC).", "r²SCAN relaxation of one form of the boundary, with single points of it and of the perfect crystal, in our DFT code (192 atoms): 1,580 s on 32 vCPUs (Intel Xeon).", "r²SCAN single points of the bicrystal and the perfect crystal, in our DFT code, 2 runs (96 atoms): 666 to 1,092 s each on 16 vCPUs (AMD EPYC, Intel Xeon).", "search for the weakest cut, on the learned potential PET-MAD, 2 runs (96 to 192 atoms): 74 to 179 s each on 16 vCPUs (AMD EPYC).", "r²SCAN relaxation and single point of the cleaved cell, in our DFT code, 2 runs (96 atoms): 1,509 to 6,281 s each on 32 vCPUs (AMD EPYC, Intel Xeon).", "search for the weakest cut, by annealing on broken bonds and then on the learned potential PET-MAD, 2 runs (96 to 192 atoms): 160 to 322 s each on 16 vCPUs (AMD EPYC, Intel Xeon).", "r²SCAN relaxation and single point of the cleaved cell, in our DFT code, 2 runs (96 to 192 atoms): 148 to 171 s each on one H100.", "PBEsol relaxation of the bulk, in our DFT code (2 atoms): 14 s on 16 vCPUs (AMD EPYC).", "PBEsol single points of the bicrystal and the perfect crystal, in our DFT code (96 atoms): 490 s on 16 vCPUs (Intel Xeon Platinum 8488C).", "PBEsol single point of the cleaved cell, in our DFT code (192 atoms): 77 s on one H100.", "RPBE relaxation of the bulk, in our DFT code (2 atoms): 17 s on 16 vCPUs (AMD EPYC).", "RPBE single points of the bicrystal and the perfect crystal, in our DFT code (96 atoms): 336 s on 16 vCPUs (AMD EPYC).", "RPBE single point of the cleaved cell, in our DFT code (192 atoms): 71 s on one H100.", "r²SCAN single points of the bicrystal and the perfect crystal, in our DFT code (192 atoms): 1,275 s on 32 vCPUs (AMD EPYC).", "search for the perfect crystal's weakest flat cut, on the learned potential PET-MAD (58 atoms): 24 s on 8 vCPUs (AMD EPYC).", "r²SCAN relaxation and single point of the cleaved cell, in our DFT code (58 atoms): 1,973 s on 16 vCPUs (Intel Xeon 6975P-C)."]}